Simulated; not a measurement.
{"property": "segregation of a dopant, solute or vacancy to a planar fault", "host": "AlSb", "host_structure": "zinc-blende", "fault": "intrinsic stacking fault on (1 1 1)", "guest": "In on a site of Al, neutral", "series": ["Guests on sites of Al at the intrinsic stacking fault on (1 1 1) in zinc-blende AlSb"], "definition": "A segregation energy is that of the cell with the guest at a site, less that with it at the reference, 13.8 Å from the fault's middle. A negative one means that the fault binds the guest. The record is for this charge alone, which needn't be the stable one.", "method": "r²SCAN in VASP 6.6.1, with plane waves and PAW, in a fixed periodic cell of 192 sites, in which the faults lie 29 Å apart and the guest 15.1 Å from its images. The learned potential PET-MAD, which knows no charge, relaxed 20 starts, with the guest or its neighbours pushed off each site. r²SCAN relaxed every atom, from each ideal site, shaken and without symmetry. It took the PAW files Sb_GW, Al and In_d, and our own optimiser moved the atoms. Any Bader charges are critic2's, on VASP's grid, and any moments are within the PAW spheres. The plane waves had a cutoff of 350 eV, with Gaussian smearing of 0.01 eV, and energies are taken to zero width. The k-mesh was 2×2×1, shifted off Γ. Each final structure was run with and without spin, unless it had closed shells and a gap of over 0.4 eV, and the lower state kept. HSE06 and PBEsol repeated the main sites as single points on r²SCAN's structures, at 350 and 350 eV. The structures were scaled by 0.998 for PBEsol, which brings the pure host to that functional's own volume. HSE06 began from r²SCAN's spin, at the one k-point (¼, ¼, ¼) and with a coarser grid for the orbitals, and its energies add r²SCAN's change from those to its own mesh and grid. There is no spin–orbit coupling, and no vibration or temperature. Neighbours are listed out to 3.26 Å, or to 1.22 times the nearest one's distance if that is more. The clean fault's and the perfect crystal's values are from smaller cells, with their own meshes and cutoffs.", "known_errors": "No segregation energy has been checked against a measurement. Wider or longer cells moved ten guests' energies by 0.003 eV (3%) on average, and at most by 0.019. A search with about three times the starts, and harder shakes, changed one of 32 cases drawn at random by over 0.01 eV: an interstitial H, by 0.08. None of those guests had a lone pair. Any checks and tests that are quoted were made in another program, our DFT code, on like cells. On 33 cases in semiconductors, the two programs' segregation energies differed on average by 0.005 eV (2%) in r²SCAN and 0.004 (2%) in HSE06, and at most by 0.04 of 1.5 eV.", "segregation_energy_on_the_site_nearest_the_fault's_middle_eV": {"r2SCAN": -0.018, "HSE06": -0.014, "PBEsol": -0.011}, "agreement": "The methods agree on the sign. They span 0.007, or 49% of their mean size.", "sites": [{"height_ang": 0.45, "segregation_energy_eV": {"r2SCAN": -0.018, "HSE06": -0.014, "PBEsol": -0.011}, "r2SCAN": {"without_the_guest": {"stacking": "hexagonal", "neighbours_ang": "3 Sb at 2.679, 1 Sb at 2.688"}, "neighbours_ang": "4 Sb at 2.807", "move_off_the_site_ang": 0.01, "bader_charge_e": 0.5, "gap_on_a_mesh_that_misses_the_band_edges_eV": 1.62}}, {"height_ang": -3.14, "segregation_energy_eV": {"r2SCAN": -0.015, "HSE06": -0.012, "PBEsol": -0.011}, "r2SCAN": {"without_the_guest": {"stacking": "hexagonal", "neighbours_ang": "3 Sb at 2.678, 1 Sb at 2.688"}, "neighbours_ang": "4 Sb at 2.805", "move_off_the_site_ang": 0.01, "bader_charge_e": 0.5, "gap_on_a_mesh_that_misses_the_band_edges_eV": 1.62}}, {"height_ang": 4.03, "segregation_energy_eV": {"r2SCAN": -0.002}, "r2SCAN": {"without_the_guest": {"stacking": "cubic", "neighbours_ang": "4 Sb at 2.676"}, "neighbours_ang": "2 Sb at 2.801, 2 Sb at 2.805", "move_off_the_site_ang": 0.01, "bader_charge_e": 0.5, "gap_on_a_mesh_that_misses_the_band_edges_eV": 1.62}}, {"height_ang": 11.17, "segregation_energy_eV": {"r2SCAN": 0.0}, "r2SCAN": {"without_the_guest": {"stacking": "cubic", "neighbours_ang": "4 Sb at 2.676"}, "neighbours_ang": "4 Sb at 2.802", "move_off_the_site_ang": 0.0, "bader_charge_e": 0.5, "gap_on_a_mesh_that_misses_the_band_edges_eV": 1.63}}, {"height_ang": -13.85, "role": "the reference", "stands_at_eV": 0.0, "r2SCAN": {"without_the_guest": {"stacking": "cubic", "neighbours_ang": "4 Sb at 2.676"}, "neighbours_ang": "4 Sb at 2.801", "move_off_the_site_ang": 0.0, "bader_charge_e": 0.5, "gap_on_a_mesh_that_misses_the_band_edges_eV": 1.63}}], "change_in_the_fault's_energy_for_each_percent_of_those_sites_mJ_per_m2": {"about": "It's an estimate for dilute guests spread at random, with no segregation. One part sums the energies on the 3 atomic planes of Al nearest the fault, and is uncertain by about 0.1, from the reference alone. The other is from the fault's own stress, as each per cent changes the lattice by +0.055%, taken as alike along all axes.", "r2SCAN": 0.0, "its_parts": {"from_the_sites": -0.3, "from_the_lattice": 0.3}}, "relaxation_volume_at_the_reference_from_the_cell's_pressure_r2SCAN_ang3": 9.8, "clean_fault_r2SCAN": {"energy_mJ_per_m2": 29.4, "expansion_along_the_normal_ang": 0.032, "volume_for_each_site_ang3": 29.55}, "perfect_crystal_r2SCAN": {"space_group": "F-43m (216)", "unstrained_cell_to_which_the_indices_refer": {"a_ang": 6.181, "b_ang": 6.181, "c_ang": 6.181, "alpha": 90.0, "beta": 90.0, "gamma": 90.0}, "bulk_modulus_at_fixed_shape_and_sites_GPa": 56, "unstrained_gap_on_its_own_denser_mesh_eV": 1.49}, "structures_r2SCAN": {"about": "The atoms are those nearest the guest, in Å from it, with z along the fault's normal.", "cell_ang": [[13.112, -7.57, 0.0], [0.0, 15.14, 0.0], [0.0, 0.0, 28.58]], "at_a_height_of_0.45_ang": ["In 0.000 0.000 0.000", "Sb -2.288 -1.319 -0.952", "Sb -0.003 2.641 -0.952", "Sb 2.286 -1.320 -0.952", "Sb 0.000 0.001 2.808", "Al 4.400 -0.001 -0.009", "Al 2.195 3.814 -0.009", "Al -2.205 -3.809 -0.010", "Al 2.202 -3.810 -0.009", "Al -4.404 -0.002 -0.010", "Al -2.200 3.815 -0.009", "Al -2.204 -1.271 3.600", "Al -0.001 2.546 3.599", "Al 2.203 -1.272 3.599", "Al -2.202 -1.269 -3.625", "Al 2.199 -1.269 -3.626", "Al -0.002 2.543 -3.625", "Sb -0.001 0.002 -4.482"], "at_the_reference": ["In 0.000 0.000 0.000", "Sb -2.287 1.320 -0.934", "Sb 2.287 1.320 -0.935", "Sb -0.001 -2.641 -0.934", "Sb 0.000 -0.001 2.803", "Al 2.202 3.810 0.002", "Al 4.401 0.001 0.002", "Al 2.199 -3.812 0.001", "Al -4.401 0.001 0.001", "Al -2.201 3.810 0.001", "Al -2.199 -3.813 0.001", "Al -2.202 1.271 -3.596", "Al 2.202 1.271 -3.597", "Al 0.000 -2.544 -3.597", "Al 0.000 2.542 3.598", "Al -2.202 -1.272 3.598", "Al 2.201 -1.272 3.598"]}, "run_times": ["r²SCAN relaxation of the perfect crystal, in VASP (2 atoms): 139 s on 16 vCPUs (AMD EPYC).", "r²SCAN relaxation of a fault, with single points of it and of the perfect crystal, in VASP (16 atoms): 606 s on 32 vCPUs (AMD EPYC).", "a search of a guest's sites and forms on the learned potential PET-MAD (192 atoms): 70 s on 16 vCPUs (Intel Xeon).", "r²SCAN runs of the wide cell without a guest, in VASP, 2 runs (192 atoms): 1,013 to 4,555 s each on 32 vCPUs (AMD EPYC).", "r²SCAN relaxation and single point of a guest at one site, in VASP, 5 runs (192 atoms): 1,951 to 2,992 s each on 32 vCPUs (AMD EPYC).", "HSE06 single points on r²SCAN's structures, in VASP, 3 runs (192 atoms): 1,844 to 3,288 s each on 32 vCPUs (AMD EPYC).", "PBEsol search for the perfect crystal's volume, in VASP (2 atoms): 26 s on 16 vCPUs (AMD EPYC).", "PBEsol single points on r²SCAN's structures, in VASP, 3 runs (192 atoms): 357 to 470 s each on 32 vCPUs (AMD EPYC)."]}